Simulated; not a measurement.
{"formula": "Nb12In3Si", "space_group": "Pmmm", "property": "plasma frequency and Fermi velocity", "method": {"name": "r²SCAN", "program": "The DFT code and BoltzTraP2 26.3.1", "known_error": "In our tests on 28 metals, its plasma frequencies missed the measured ones by 13% in the median and were mostly too high, most of all in the magnets Fe and FeSn, at 1.7 and 2.6 times the measured."}, "notes": ["BoltzTraP2 interpolated the bands from 6084 irreducible k-points. The sums over the Fermi surface are at 300 K, without spin–orbit coupling. The plasma frequency is Drude's, unscreened. All electrons are taken to have one mean free path λ, which isn't calculated. Correlations that make electrons heavier are left out."], "structure": {"cell": {"a": 5.244, "b": 5.258, "c": 10.554}, "sites": [["Nb", "2i", 0.2452, 0, 0], ["Nb", "2j", 0.262, 0, 0.5], ["Nb", "2r", 0, 0.5, 0.1266], ["Nb", "2r", 0, 0.5, 0.3809], ["Nb", "4v", 0.5, 0.2584, 0.2629], ["In", "1f", 0.5, 0.5, 0], ["In", "2q", 0, 0, 0.2507], ["Si", "1h", 0.5, 0.5, 0.5]], "relaxed_in": "r²SCAN", "starting_structure": "a guess, made by putting other elements into a structure that a learned potential had relaxed, and scaling its cell"}, "values": {"plasma_frequency_eV": 3.0, "rms_fermi_velocity_1e5_m_per_s": 2.13, "resistivity_times_mean_free_path_1e-16_ohm_m2": 13.2, "lowest_plasma_frequency_eV": 2.81, "highest_plasma_frequency_eV": 3.12, "resistivity_times_mean_free_path_along_best_axis_1e-16_ohm_m2": 12.3, "resistivity_times_mean_free_path_along_worst_axis_1e-16_ohm_m2": 13.9}, "ground_state": {"method": "r²SCAN", "program": "dft", "energy_above_hull_meV_per_atom": 55, "magnetic_order": "none"}, "notes_on_the_results": {"notes": ["The plasma frequency is 3.12 eV along a, 3.06 along b and 2.81 along c, with a root mean square of 3.00. On their own k-mesh, these sums have 1.39 states per eV and atom at the Fermi level.", "The resistivity times λ is 12.3 × 10⁻¹⁶ Ω m² along a, 13.5 along b and 13.9 along c, with a harmonic mean of 13.2."]}, "run_times": {"this_property": ["r²SCAN single point with band energies, 18 runs (16 atoms, 168 k-points): from 11 s (bands at 132 k-points) to 98 s (bands at 732 k-points) on 16 vCPUs, summing to 14 min.", "BoltzTraP2, band interpolation and Boltzmann transport, 5 runs (16 atoms, 12 bands): from 4 s (60 irreducible k-points) to 40 s (2,197 irreducible k-points) on 4 vCPUs (AMD EPYC), summing to 61 s.", "BoltzTraP2, band interpolation and Boltzmann transport (16 atoms, 12 bands, 6,084 irreducible k-points): 2.3 min on 32 vCPUs (AMD EPYC).", "Together these used 5.0 vCPU-hours."]}}